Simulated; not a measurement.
{"series": "Local modes of Li_Ga–Si_Ga in β-Ga₂O₃, by charge", "what_changes": "the charge", "about": "These values are gathered from the members' own records, and the series may have further members that aren't given here. A pair of members is compared in the methods that have both. The methods disagree on it if two put it in opposite orders, each by more than any stated margin, and it's otherwise too close to tell if one is within that margin. Signs are counted likewise. A percentage is null where the mean size is within the margin. Agreement between methods doesn't show that they're right.", "quantities": [{"quantity": "the harmonic wavenumber of the highest local vibrational mode of the defect's light atoms and their neighbours, in cm⁻¹", "methods_and_checks": ["Plane-wave PAW DFT in VASP, by finite displacements, in cells of 64 to 224 sites. Each method relaxes the defect itself, on one fixed lattice. A mode counts as local only outside the host's phonon bands, so a defect with none may still vibrate faster than one whose mode lies in a gap between them. Another method's value is for the mode that is highest in r²SCAN, though it may not be that method's own highest. It's r²SCAN's value times their ratio, which may be from a smaller cell or fewer k-points. A small v is a vacancy. For modes of heavier atoms, r²SCAN passed a check against 45 measured lines in semiconductors, with none in an oxide. It found no mode for one. Its harmonic values of the rest were 2.0% off on average and 9% at worst, and its changes between defects in one host were 8% off, with the right sign in 269 of the 270 that were over 3%. HSE06 was about 2% off, and PBEsol and RPBE 3 to 4% too low."], "members": [{"member": "-1", "note": "In r²SCAN it lies 20% above the host's phonon bands. The light atom with the largest share is Si (38%), which is nearest to O at 1.61 Å and O at 1.65 Å.", "r²SCAN": 974.0, "HSE06": 986.0, "PBEsol": 951.0, "RPBE": 950.0}, {"member": "0", "note": "In r²SCAN it lies 22% above the host's phonon bands. The light atom with the largest share is Si (38%), which is nearest to O at 1.60 Å and O at 1.66 Å.", "r²SCAN": 985.0, "HSE06": 995.0, "PBEsol": 957.0, "RPBE": 966.0}, {"member": "+1", "note": "In r²SCAN it lies 21% above the host's phonon bands. The light atom with the largest share is Si (37%), which is nearest to O at 1.60 Å and O at 1.66 Å.", "r²SCAN": 980.0, "HSE06": 990.0, "PBEsol": 951.0, "RPBE": 960.0}], "agreement": {"margin": 10.0, "all methods": {"on_each_member's_sign": {"agree": 3, "disagree": 0}, "on_each_pair's_order": {"agree": 0, "disagree": 0, "too_close_to_tell": 3}}, "HSE06 against r²SCAN": {"on_each_member's_sign": {"agree": 3, "disagree": 0}, "on_each_pair's_order": {"agree": 0, "disagree": 0, "too_close_to_tell": 3}, "mean_difference": 10.7, "mean_absolute_difference_as_percent_of_the_mean_size": 1.1, "mean_absolute_difference_in_changes_between_members_as_percent_of_their_mean_size": null}, "PBEsol against r²SCAN": {"on_each_member's_sign": {"agree": 3, "disagree": 0}, "on_each_pair's_order": {"agree": 0, "disagree": 0, "too_close_to_tell": 3}, "mean_difference": -26.7, "mean_absolute_difference_as_percent_of_the_mean_size": 2.7, "mean_absolute_difference_in_changes_between_members_as_percent_of_their_mean_size": null}, "RPBE against r²SCAN": {"on_each_member's_sign": {"agree": 3, "disagree": 0}, "on_each_pair's_order": {"agree": 1, "disagree": 0, "too_close_to_tell": 2}, "mean_difference": -21.0, "mean_absolute_difference_as_percent_of_the_mean_size": 2.1, "mean_absolute_difference_in_changes_between_members_as_percent_of_their_mean_size": null}}}]}